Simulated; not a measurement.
{"material": "P4₂/mnm IrO₂(110) on R-3m Bi₂Te₃(0001)", "family": "metals on semiconductors and insulators", "design": {"substrate": "Bi2Te3", "film": "IrO2", "fit": 1}, "method": "One abrupt interface between two stoichiometric slabs in vacuum, at 0 K, with the film strained to the substrate. Indices are on the axes of each space group's standard setting. Each crystal was relaxed beforehand in r²SCAN+rVV10 in VASP. The learned potential PET-MAD ranked its faces and endings, and with D3 chose the arrangement, and but for magnetic metals and some other magnets set the film's thinning and inner displacements and each slab's far face, which DFT holds as they are. r²SCAN+rVV10 in our DFT code (PAW, 480 eV, dipole correction) relaxed up to 6 Å on each side of the interface, and the same atoms of each slab alone, for up to three pairs of endings. The values are those of the pair with the highest work of separation less the cost of its two cuts, which is the potential's less what the bare slabs gain in DFT. Band edges are those of the unstrained bulk crystals in HSE06, plus any spin–orbit shift, lined up by the atoms' potentials in each slab's middle, and followed to the interface along any field there. The spin–orbit shifts of Bi₂Te₃ are HSE06's own, on that build. They're how far the whole zone's edges move, against the mean potential, when the coupling is turned on.", "check_against_measurements": {"summary": "The barriers were compared with published measurements on 249 pairs, whatever face was measured and with a pair's two barriers related by its measured gap, and were 0.45 eV off for electrons and 0.53 for holes (root mean square), with the largest misses on wide gaps. Their differences between two substrates under one metal beat predicting none, though for electrons only narrowly without the gaps of over 5 eV, but those between two metals on one substrate didn't: they were 0.44 eV off against 0.38, though 70% of those measured at 0.2 eV or more had the right sign. The works were compared with those of 62 pairs, mostly from liquid drops on ceramics or glass and then raised by 28% (the median by which the solid metals' calculated surface energies exceed their liquids' measured surface tensions), and were 0.76 J/m² too high on average, most of all on nitrides, SiC and diamond, and their differences were worse than predicting none (1.04 against 0.54 J/m²). The dipole is unchecked. Where two metals' barriers were calculated to differ by 0.65 eV or more, the measured difference was typically a third of that, so a ranking of metals is the calculation's, and may not hold in real contacts. The 25 electron barriers that were calculated at 0.6 eV or less, with 1.5 eV or more for holes, were 0.5 eV too low on average. About a fifth of the library was added after this comparison: most of its magnets, ordered alloys and semimetals, every crystal of over 24 atoms, and those with Pr, Nd or a noble gas. Eleven electron barriers with those metals, seven of them Cr's, were then 0.77 eV off, or 0.43 without Cr on BN, which was 2.2 eV too low. Three more were stopped unfinished.", "properties": {"electron barrier": {"bar": "missed, with an error in a change of substrate of 0.63 eV, against a bar of 0.40 and 1.31 for predicting no change", "least_change_taken_as_resolved": "0.65 eV"}, "hole barrier": {"bar": "missed, with an error in a change of substrate of 0.80 eV, against a bar of 0.40 and 1.71 for predicting no change", "least_change_taken_as_resolved": "0.8 eV"}}, "failed": {"a barrier's change between two metals on one substrate": "an error of 0.44 eV, against a bar of 0.40 and 0.38 for predicting no change", "work of separation": "an error in a change of 1.04 J/m², against a bar of 0.45 and 0.54 for predicting no change"}}, "known_limit": "Against measurements of liquid metals on crystals with a gap, this method's works of separation did worse than predicting no change. They are those of ideal, clean faces, and can be many times the measured ones, above all on diamond, SiC and nitrides. Our DFT code often warns that a k-mesh, which is shifted off Γ, lacks the crystal's symmetry. For 107 bulk crystals with that warning, the HSE06 gaps were within 0.1 eV of VASP's. Its effect on the slabs is untested.", "warnings": ["Nothing tests how far the two crystals would react in time, or whether this interface could be grown. Other faces, endings or oxygen contents can give very different values."], "caution": "Some of these results are doubtful; see the notes after them.", "substrate": {"formula": "Bi2Te3", "space_group": "R-3m", "lattice_lengths_A": [4.393, 4.393, 31.582], "face": "(0001)", "cells_in_the_ending": 1, "outer_planes_before_relaxing": "Te, Bi at 1.7 Å", "on_the_relaxed_bare_face": "each element's outermost atom lies at a depth of 0.0 Å for Te and 1.7 Å for Bi", "hse06_gap_eV": 0.08, "r2scan_rvv10_gap_without_spin_orbit_coupling_eV": 0.72, "spin_orbit_coupling_included": true, "bare_ionisation_energy_eV": 5.3, "bare_electron_affinity_eV": 5.21}, "film": {"formula": "IrO2", "space_group": "P4_2/mnm", "lattice_lengths_A": [4.47, 4.47, 3.159], "face": "(110)", "cells_in_the_ending": 1, "outer_planes_before_relaxing": "O, Ir₂O₂ at 1.2 Å, O at 2.4 Å", "on_the_relaxed_bare_face": "each element's outermost atom lies at a depth of 0.0 Å for O and 1.2 Å for Ir", "note": "The lattice lengths are the unstrained crystal's, and the bare levels the strained film's.", "bare_work_function_eV": 6.05}, "fit": "5 cells of IrO₂(110) on 6 of Bi₂Te₃(0001), with [1-1-2] along [1-210], in 100.3 Å² and 210 atoms; the film is strained by +2.2% and −1.7% in the plane and +0.1% along its normal", "values": {"electron_barrier_eV": null, "hole_barrier_eV": null, "work_of_separation_J_per_m2": 0.78, "shortest_distance_across_A": 2.17, "interface_dipole_eV": null}, "standard_errors": {"electron_barrier_eV": null, "hole_barrier_eV": null, "interface_dipole_eV": null}, "definitions": {"electron_barrier_eV": "The substrate's conduction edge less the Fermi level.", "hole_barrier_eV": "The Fermi level less the substrate's valence edge.", "work_of_separation_J_per_m2": "The energy to part the interface into two relaxed slabs, with the film still strained.", "shortest_distance_across_A": "The shortest distance between an atom of the substrate and one of the film.", "interface_dipole_eV": "How far joining raises the film's levels against the substrate's, from where a common vacuum level puts them.", "standard_errors": "Rough allowances for tied endings, a field in a slab, charge in r²SCAN's bands or a semimetal's gap on the k-mesh. They aren't statistical, and leave out the method's own error."}, "search": ["the learned potential PET-MAD, with D3's dispersion, relaxed 32 placings, and has a work of separation of 0.68 J/m² for this one", "Bi₂Te₃ ends, before relaxing and in one cell of its face, in Te, Bi at 1.7 Å", "IrO₂ ends, before relaxing and in one cell of its face, in O, Ir₂O₂ at 1.2 Å, O at 2.4 Å"], "other_endings": [], "bonding": "shortest distance across 2.17 Å (O–Bi, the film's atom first); contacts within 1.17 times their covalent radii and 0.7 Å of both atoms' shortest: O–Bi 1.0 per nm² at 2.17 Å, Ir–Te 4.0 per nm² at 2.70–2.89 Å", "structure": {"cell_A": [[-8.786, 0.0, 0.0], [2.197, -11.414, 0.0], [0.0, 0.0, 56.0]], "symbols": "Te Bi Te Bi Te Te Bi Te Bi Te Te Bi Te Bi Te Te Bi Te Bi Te Te Bi Te Bi Te Te Bi Te Bi Te Te Bi Te Bi Te Te Bi Te Bi Te Te Bi Te Bi Te Te Bi Te Bi Te Te Bi Te Bi Te Te Bi Te Bi Te Te Bi Te Bi Te Te Bi Te Bi Te Te Bi Te Bi Te Te Bi Te Bi Te Te Bi Te Bi Te Te Bi Te Bi Te O Ir Ir O O O O Ir Ir O O O O Ir Ir O O O O Ir Ir O O O O Ir Ir O O O O Ir Ir O O O O Ir Ir O O O O Ir Ir O O O O Ir Ir O O O O Ir Ir O O O O Ir Ir O O O O Ir Ir O O O O Ir Ir O O O O Ir Ir O O O O Ir Ir O O O O Ir Ir O O O O Ir Ir O O O O Ir Ir O O O O Ir Ir O O O O Ir Ir O O O", "substrate_atoms": 90, "positions_from_the_learned_potential_A": [[-4.39, -7.6, 6.89], [-2.19, -6.34, 8.59], [-4.39, -5.07, 10.66], [-4.39, -7.61, 12.7], [-2.2, -6.34, 14.41], [-4.39, -5.07, 17.43], [-2.2, -3.8, 19.15], [-2.2, -6.34, 21.18], [-4.39, -5.07, 23.22], [-2.2, -3.8, 24.94], [-2.2, -6.34, 27.95], [-4.39, -5.07, 29.67], [-4.36, -7.46, 31.7], [-1.88, -6.31, 35.08], [-4.74, -5.42, 35.69], [-6.58, -3.8, 6.89], [-4.39, -2.53, 8.59], [-6.59, -1.26, 10.66], [-6.59, -3.8, 12.7], [-4.39, -2.54, 14.41], [-6.59, -1.27, 17.43], [-4.39, -0.0, 19.15], [-4.39, -2.54, 21.18], [-6.59, -1.27, 23.22], [-4.39, -0.0, 24.94], [-4.39, -2.54, 27.95], [-6.59, -1.27, 29.67], [-6.48, -3.74, 31.71], [-4.33, -2.63, 33.86], [-6.58, -1.15, 35.12], [0.01, -7.6, 6.89], [-6.58, -6.34, 8.59], [0.0, -5.07, 10.66], [0.0, -7.61, 12.7], [-6.59, -6.34, 14.41], [0.0, -5.07, 17.43], [-6.59, -3.8, 19.15], [-6.59, -6.34, 21.18], [0.0, -5.07, 23.22], [-6.59, -3.8, 24.94], [-6.59, -6.34, 27.95], [-0.0, -5.07, 29.67], [-0.14, -7.69, 31.76], [-6.55, -6.44, 33.53], [0.73, -4.5, 35.7], [-2.19, -3.8, 6.89], [0.01, -2.53, 8.59], [-2.19, -1.26, 10.66], [-2.2, -3.8, 12.7], [-0.0, -2.54, 14.41], [-2.2, -1.27, 17.43], [-0.0, -0.0, 19.15], [-0.0, -2.54, 21.18], [-2.2, -1.27, 23.22], [-0.0, -0.0, 24.94], [0.0, -2.54, 27.95], [-2.2, -1.27, 29.67], [-2.19, -3.87, 31.65], [0.02, -2.5, 33.66], [-1.91, -1.34, 35.66], [-2.19, -11.41, 6.89], [0.01, -10.14, 8.59], [-2.19, -8.87, 10.66], [-2.2, -11.41, 12.7], [-0.0, -10.15, 14.41], [-2.2, -8.88, 17.43], [-0.0, -7.61, 19.15], [-0.0, -10.15, 21.18], [-2.2, -8.88, 23.22], [-0.0, -7.61, 24.94], [0.0, -10.15, 27.95], [-2.2, -8.88, 29.67], [-4.33, -0.19, 31.72], [0.06, -10.15, 33.74], [-2.66, -9.06, 35.84], [-6.58, -11.41, 6.89], [-4.39, -10.14, 8.59], [-6.59, -8.87, 10.66], [-6.59, -11.41, 12.7], [-4.39, -10.15, 14.41], [-6.59, -8.88, 17.43], [-4.39, -7.61, 19.15], [-4.39, -10.15, 21.18], [-6.59, -8.88, 23.22], [-4.39, -7.61, 24.94], [-4.39, -10.15, 27.95], [-6.59, -8.88, 29.67], [2.06, -11.32, 31.72], [-4.36, -10.05, 33.53], [-6.5, -8.87, 35.18], [-5.65, -6.2, 49.11], [0.94, -8.48, 47.88], [-4.55, -7.34, 47.97], [-5.89, -8.77, 48.0], [1.19, -10.47, 48.01], [-5.65, -6.2, 46.72], [0.9, -8.53, 45.97], [-5.67, -6.22, 44.77], [-6.77, -9.65, 44.77], [0.68, -11.08, 44.76], [-5.43, -8.23, 44.79], [0.92, -8.51, 43.55], [-5.67, -6.23, 42.81], [0.92, -8.5, 41.6], [-4.58, -7.37, 41.58], [-5.91, -8.79, 41.61], [1.16, -10.51, 41.59], [-5.73, -6.28, 40.34], [0.96, -8.47, 39.66], [-5.61, -6.2, 38.34], [-6.75, -9.65, 38.44], [0.69, -11.07, 38.43], [-5.4, -8.21, 38.26], [0.85, -8.59, 37.24], [-7.84, -3.92, 49.11], [-1.25, -6.2, 47.88], [-6.74, -5.06, 47.97], [0.7, -6.49, 48.0], [-1.01, -8.19, 48.01], [-7.85, -3.92, 46.72], [-1.3, -6.25, 45.97], [-7.87, -3.94, 44.77], [-0.18, -7.37, 44.77], [-1.51, -8.79, 44.76], [-7.63, -5.94, 44.79], [-1.28, -6.23, 43.55], [-7.87, -3.94, 42.81], [-1.27, -6.22, 41.6], [-6.77, -5.08, 41.57], [0.68, -6.51, 41.61], [-1.04, -8.22, 41.59], [-7.84, -3.92, 40.34], [-1.23, -6.2, 39.65], [-7.87, -3.95, 38.32], [-0.14, -7.37, 38.43], [-1.48, -8.79, 38.56], [-7.59, -5.95, 38.3], [-1.33, -6.25, 37.18], [-3.45, -8.48, 49.11], [-5.65, -10.76, 47.88], [-2.35, -9.62, 47.97], [-3.69, -11.06, 48.0], [-7.6, -1.34, 48.01], [-3.45, -8.48, 46.72], [-5.69, -10.81, 45.97], [-3.47, -8.51, 44.77], [-6.77, -0.52, 44.77], [-8.1, -1.95, 44.76], [-3.24, -10.51, 44.79], [-5.67, -10.79, 43.55], [-3.47, -8.51, 42.81], [-5.67, -10.79, 41.6], [-2.38, -9.64, 41.59], [-3.71, -11.08, 41.61], [-7.62, -1.37, 41.59], [-3.5, -8.51, 40.38], [-5.66, -10.78, 39.67], [-3.43, -8.53, 38.39], [-6.77, -0.51, 38.47], [-8.1, -1.95, 38.29], [-3.22, -10.51, 38.49], [-5.65, -10.79, 37.26], [-1.26, -10.77, 49.11], [-5.65, -1.63, 47.88], [-2.35, -0.49, 47.97], [-3.69, -1.93, 48.0], [-5.4, -3.62, 48.01], [-1.26, -10.77, 46.72], [-5.69, -1.68, 45.97], [-1.28, -10.79, 44.77], [-4.57, -2.8, 44.77], [-5.91, -4.23, 44.76], [-3.24, -1.38, 44.79], [-5.67, -1.66, 43.55], [-1.28, -10.79, 42.81], [-5.66, -1.66, 41.6], [-2.36, -0.53, 41.59], [-3.7, -1.95, 41.61], [-5.43, -3.66, 41.59], [-1.28, -10.81, 40.42], [-5.66, -1.67, 39.67], [-1.26, -10.78, 38.49], [-4.56, -2.79, 38.44], [-5.9, -4.21, 38.38], [-3.23, -1.36, 38.45], [-5.58, -1.57, 37.27], [-1.26, -1.63, 49.11], [-3.45, -3.91, 47.88], [-0.15, -2.77, 47.97], [-1.5, -4.21, 48.0], [-3.21, -5.9, 48.01], [-1.26, -1.64, 46.72], [-3.49, -3.96, 45.97], [-1.28, -1.66, 44.77], [-2.38, -5.09, 44.77], [-3.71, -6.51, 44.76], [-1.04, -3.66, 44.79], [-3.47, -3.94, 43.55], [-1.28, -1.66, 42.81], [-3.47, -3.95, 41.6], [-0.17, -2.8, 41.57], [-1.51, -4.23, 41.59], [-3.24, -5.94, 41.58], [-1.25, -1.66, 40.35], [-3.45, -3.94, 39.67], [-1.28, -1.64, 38.35], [-2.36, -5.06, 38.45], [-3.66, -6.52, 38.41], [-1.03, -3.64, 38.34], [-3.45, -3.93, 37.23]], "relaxed_positions_A": [[-4.39, -7.6, 6.89], [-2.19, -6.34, 8.59], [-4.39, -5.07, 10.66], [-4.39, -7.61, 12.7], [-2.2, -6.34, 14.41], [-4.39, -5.07, 17.43], [-2.2, -3.8, 19.15], [-2.2, -6.34, 21.18], [-4.39, -5.07, 23.22], [-2.2, -3.8, 24.94], [-2.2, -6.34, 27.95], [-4.39, -5.07, 29.67], [-4.33, -7.47, 31.67], [-1.89, -6.34, 35.14], [-4.74, -5.39, 35.73], [-6.58, -3.8, 6.89], [-4.39, -2.53, 8.59], [-6.59, -1.26, 10.66], [-6.59, -3.8, 12.7], [-4.39, -2.54, 14.41], [-6.59, -1.27, 17.43], [-4.39, 0.0, 19.15], [-4.39, -2.54, 21.18], [-6.59, -1.27, 23.22], [-4.39, 0.0, 24.94], [-4.39, -2.54, 27.95], [-6.59, -1.27, 29.67], [-6.51, -3.73, 31.71], [-4.39, -2.61, 33.84], [-6.63, -1.14, 35.12], [0.01, -7.6, 6.89], [-6.58, -6.34, 8.59], [0.0, -5.07, 10.66], [0.0, -7.61, 12.7], [-6.59, -6.34, 14.41], [0.0, -5.07, 17.43], [-6.59, -3.8, 19.15], [-6.59, -6.34, 21.18], [0.0, -5.07, 23.22], [-6.59, -3.8, 24.94], [-6.59, -6.34, 27.95], [0.0, -5.07, 29.67], [-0.15, -7.67, 31.8], [-6.48, -6.46, 33.51], [0.66, -4.52, 35.71], [-2.19, -3.8, 6.89], [0.01, -2.53, 8.59], [-2.19, -1.26, 10.66], [-2.2, -3.8, 12.7], [0.0, -2.54, 14.41], [-2.2, -1.27, 17.43], [0.0, 0.0, 19.15], [0.0, -2.54, 21.18], [-2.2, -1.27, 23.22], [0.0, 0.0, 24.94], [0.0, -2.54, 27.95], [-2.2, -1.27, 29.67], [-2.21, -3.86, 31.66], [-0.0, -2.49, 33.67], [-1.95, -1.33, 35.68], [-2.19, -11.41, 6.89], [0.01, -10.14, 8.59], [-2.19, -8.87, 10.66], [-2.2, -11.41, 12.7], [0.0, -10.15, 14.41], [-2.2, -8.88, 17.43], [0.0, -7.61, 19.15], [0.0, -10.15, 21.18], [-2.2, -8.88, 23.22], [0.0, -7.61, 24.94], [0.0, -10.15, 27.95], [-2.2, -8.88, 29.67], [-4.33, -0.16, 31.72], [0.14, -10.14, 33.72], [-2.58, -9.16, 35.89], [-6.58, -11.41, 6.89], [-4.39, -10.14, 8.59], [-6.59, -8.87, 10.66], [-6.59, -11.41, 12.7], [-4.39, -10.15, 14.41], [-6.59, -8.88, 17.43], [-4.39, -7.61, 19.15], [-4.39, -10.15, 21.18], [-6.59, -8.88, 23.22], [-4.39, -7.61, 24.94], [-4.39, -10.15, 27.95], [-6.59, -8.88, 29.67], [2.08, -11.32, 31.74], [-4.34, -10.06, 33.54], [-6.45, -8.86, 35.2], [-5.64, -6.2, 49.12], [0.95, -8.47, 47.89], [-4.54, -7.33, 47.98], [-5.88, -8.77, 48.01], [1.2, -10.46, 48.02], [-5.64, -6.2, 46.73], [0.91, -8.52, 45.98], [-5.66, -6.22, 44.78], [-6.76, -9.65, 44.78], [0.69, -11.07, 44.77], [-5.43, -8.22, 44.8], [0.93, -8.51, 43.56], [-5.66, -6.22, 42.82], [0.93, -8.5, 41.61], [-4.57, -7.36, 41.6], [-5.9, -8.79, 41.62], [1.17, -10.5, 41.61], [-5.69, -6.26, 40.37], [0.97, -8.48, 39.68], [-5.61, -6.2, 38.36], [-6.75, -9.65, 38.46], [0.69, -11.05, 38.45], [-5.4, -8.22, 38.33], [0.85, -8.57, 37.28], [-7.84, -3.91, 49.12], [-1.24, -6.19, 47.89], [-6.73, -5.05, 47.98], [0.71, -6.49, 48.01], [-1.0, -8.18, 48.02], [-7.84, -3.91, 46.73], [-1.29, -6.24, 45.98], [-7.86, -3.94, 44.78], [-0.17, -7.36, 44.78], [-1.51, -8.79, 44.77], [-7.62, -5.94, 44.8], [-1.27, -6.22, 43.56], [-7.86, -3.94, 42.82], [-1.27, -6.22, 41.61], [-6.76, -5.08, 41.59], [0.69, -6.5, 41.61], [-1.03, -8.21, 41.61], [-7.84, -3.92, 40.37], [-1.23, -6.2, 39.67], [-7.87, -3.95, 38.34], [-0.14, -7.38, 38.47], [-1.47, -8.79, 38.59], [-7.59, -5.96, 38.36], [-1.33, -6.27, 37.23], [-3.44, -8.48, 49.12], [-5.64, -10.76, 47.89], [-2.34, -9.62, 47.98], [-3.68, -11.05, 48.01], [-7.59, -1.33, 48.02], [-3.44, -8.48, 46.73], [-5.68, -10.81, 45.98], [-3.46, -8.5, 44.78], [-6.76, -0.52, 44.78], [-8.1, -1.94, 44.77], [-3.23, -10.5, 44.8], [-5.66, -10.79, 43.56], [-3.46, -8.51, 42.82], [-5.66, -10.79, 41.61], [-2.37, -9.64, 41.61], [-3.7, -11.08, 41.62], [-7.62, -1.37, 41.61], [-3.49, -8.5, 40.41], [-5.67, -10.79, 39.68], [-3.43, -8.53, 38.42], [-6.77, -0.52, 38.48], [-8.1, -1.94, 38.33], [-3.23, -10.52, 38.54], [-5.65, -10.8, 37.28], [-1.25, -10.76, 49.12], [-5.64, -1.62, 47.89], [-2.34, -0.49, 47.98], [-3.68, -1.92, 48.01], [-5.39, -3.62, 48.02], [-1.25, -10.76, 46.73], [-5.68, -1.68, 45.98], [-1.27, -10.79, 44.78], [-4.56, -2.8, 44.78], [-5.9, -4.22, 44.77], [-3.23, -1.37, 44.8], [-5.66, -1.66, 43.56], [-1.27, -10.79, 42.82], [-5.66, -1.66, 41.62], [-2.35, -0.53, 41.61], [-3.7, -1.95, 41.61], [-5.42, -3.66, 41.61], [-1.27, -10.8, 40.43], [-5.68, -1.67, 39.69], [-1.27, -10.78, 38.51], [-4.56, -2.79, 38.49], [-5.89, -4.2, 38.41], [-3.24, -1.36, 38.5], [-5.58, -1.6, 37.32], [-1.25, -1.63, 49.12], [-3.44, -3.91, 47.89], [-0.14, -2.77, 47.98], [-1.49, -4.2, 48.01], [-3.2, -5.9, 48.02], [-1.25, -1.63, 46.73], [-3.48, -3.96, 45.98], [-1.27, -1.65, 44.78], [-2.37, -5.08, 44.78], [-3.7, -6.51, 44.77], [-1.03, -3.66, 44.8], [-3.47, -3.94, 43.56], [-1.27, -1.66, 42.82], [-3.46, -3.94, 41.62], [-0.16, -2.8, 41.59], [-1.5, -4.23, 41.61], [-3.23, -5.94, 41.6], [-1.24, -1.65, 40.37], [-3.46, -3.95, 39.69], [-1.29, -1.64, 38.37], [-2.37, -5.06, 38.48], [-3.66, -6.51, 38.44], [-1.04, -3.64, 38.39], [-3.44, -3.91, 37.27]], "largest_force_eV_per_A": 0.076}, "notes_on_the_results": {"warnings": ["Spin–orbit coupling may close or invert Bi₂Te₃'s gap, so its edges may be out by a few tenths of an eV.", "The joined cell has rearranged, moving an atom of Bi in Bi₂Te₃ by 1.4 Å, and another search could end elsewhere.", "The crystals have begun to react or mix, and the values include that. These atoms have lost at least half of their shortest bonds to their own crystal, and are bonded to the other: 1 Bi of Bi₂Te₃ (from Te to O).", "The comparison with measurements had no search of the whole zone, and took every spin–orbit shift from r²SCAN, so it doesn't test how the edges of Bi₂Te₃ are found here."], "why_null": "Values of electron_barrier_eV, hole_barrier_eV and interface_dipole_eV that aren't known to be sound are left out."}, "run_times": ["structure search with the learned potential PET-MAD and D3 (210 atoms): 449 s on 16 vCPUs (Intel Xeon).", "r²SCAN+rVV10 potentials and edges of a bulk crystal in our DFT code (5 atoms): 7 s on 16 vCPUs (AMD EPYC).", "HSE06 band edges of a bulk crystal in our DFT code (5 atoms): 10 s on 16 vCPUs (AMD EPYC).", "r²SCAN+rVV10 relaxation of a slab in our DFT code, 3 runs (90 to 210 atoms): 44 to 2,165 s each on 16 vCPUs (AMD EPYC, Intel Xeon).", "r²SCAN+rVV10 single point of a slab in our DFT code (210 atoms): 788 s on 60 vCPUs (Intel Xeon).", "r²SCAN+rVV10 single point of a slab in our DFT code, 2 runs (90 to 120 atoms): 170 to 290 s each on 16 vCPUs (Intel Xeon).", "HSE06 band edges of Bi₂Te₃, at listed points and over the zone, in our DFT code (5 atoms): 14 s on 16 vCPUs (AMD EPYC).", "HSE06 band edges of Bi₂Te₃ over the zone, without and with spin–orbit coupling, each started from r²SCAN, in our DFT code (5 atoms): 174 s on 16 vCPUs (Intel Xeon)."]}